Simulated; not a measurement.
{"material": "P6/mmm YSi₂(10-10) on I-4 Cu₂ZnSnSe₄(100)", "family": "metals on semiconductors and insulators", "design": {"substrate": "Cu2ZnSnSe4", "film": "YSi2 P6/mmm", "fit": 1}, "method": "One abrupt interface between two stoichiometric slabs in vacuum, at 0 K, with the film strained to the substrate. Indices are on the axes of each space group's standard setting. Each crystal was relaxed beforehand in r²SCAN+rVV10 in VASP. The learned potential PET-MAD ranked its faces and endings, and with D3 chose the arrangement, and but for magnetic metals and some other magnets set the film's thinning and inner displacements and each slab's far face, which DFT holds as they are. r²SCAN+rVV10 in our DFT code (PAW, 480 eV, dipole correction) relaxed up to 6 Å on each side of the interface, and the same atoms of each slab alone, for up to three pairs of endings. The values are those of the pair with the highest work of separation less the cost of its two cuts, which is the potential's less what the bare slabs gain in DFT. Band edges are those of the unstrained bulk crystals in HSE06, plus any spin–orbit shift from r²SCAN in VASP, lined up by the atoms' potentials in each slab's middle, and followed to the interface along any field there.", "check_against_measurements": {"summary": "The barriers were compared with published measurements on 249 pairs, whatever face was measured and with a pair's two barriers related by its measured gap, and were 0.45 eV off for electrons and 0.53 for holes (root mean square), with the largest misses on wide gaps. Their differences between two substrates under one metal beat predicting none, though for electrons only narrowly without the gaps of over 5 eV, but those between two metals on one substrate didn't: they were 0.44 eV off against 0.38, though 70% of those measured at 0.2 eV or more had the right sign. The works were compared with those of 62 pairs, mostly from liquid drops on ceramics or glass and then raised by 28% (the median by which the solid metals' calculated surface energies exceed their liquids' measured surface tensions), and were 0.76 J/m² too high on average, most of all on nitrides, SiC and diamond, and their differences were worse than predicting none (1.04 against 0.54 J/m²). The dipole is unchecked. Where two metals' barriers were calculated to differ by 0.65 eV or more, the measured difference was typically a third of that, so a ranking of metals is the calculation's, and may not hold in real contacts. The 25 electron barriers that were calculated at 0.6 eV or less, with 1.5 eV or more for holes, were 0.5 eV too low on average. About a fifth of the library was added after this comparison: most of its magnets, ordered alloys and semimetals, every crystal of over 24 atoms, and those with Pr, Nd or a noble gas. Eleven electron barriers with those metals, seven of them Cr's, were then 0.77 eV off, or 0.43 without Cr on BN, which was 2.2 eV too low. Three more were stopped unfinished.", "properties": {"electron barrier": {"bar": "missed, with an error in a change of substrate of 0.63 eV, against a bar of 0.40 and 1.31 for predicting no change", "least_change_taken_as_resolved": "0.65 eV"}, "hole barrier": {"bar": "missed, with an error in a change of substrate of 0.80 eV, against a bar of 0.40 and 1.71 for predicting no change", "least_change_taken_as_resolved": "0.8 eV"}}, "failed": {"a barrier's change between two metals on one substrate": "an error of 0.44 eV, against a bar of 0.40 and 0.38 for predicting no change", "work of separation": "an error in a change of 1.04 J/m², against a bar of 0.45 and 0.54 for predicting no change"}}, "warnings": ["Nothing tests how far the two crystals would react in time, or whether this interface could be grown. Other faces, endings or oxygen contents can give very different values."], "caution": "Some of these results are doubtful; see the notes after them.", "substrate": {"formula": "Cu2ZnSnSe4", "space_group": "I-4", "lattice_lengths_A": [5.678, 5.678, 11.33], "face": "(100)", "cells_in_the_ending": 1, "outer_planes_before_relaxing": "Se₂, Cu₂ZnSn at 1.5 Å, Se₄ at 2.9 Å (the cut goes through a plane of Se₄, and leaves it partly filled, with Se₂)", "on_the_relaxed_bare_face": "each element's outermost atom lies at a depth of 0.0 Å for Se, 1.2 Å for Sn, 1.5 Å for Zn and 1.7 Å for Cu", "hse06_gap_eV": 0.76, "r2scan_rvv10_gap_without_spin_orbit_coupling_eV": 0.08, "spin_orbit_coupling_included": true, "bare_ionisation_energy_eV": 5.33, "bare_electron_affinity_eV": 4.57}, "film": {"formula": "YSi2", "space_group": "P6/mmm", "lattice_lengths_A": [4.067, 4.067, 3.975], "face": "(10-10)", "cells_in_the_ending": 1, "outer_planes_before_relaxing": "Si, Y at 1.2 Å, Si at 2.3 Å", "on_the_relaxed_bare_face": "each element's outermost atom lies at a depth of 0.0 Å for Si and 1.1 Å for Y", "note": "The lattice lengths are the unstrained crystal's, and the bare levels the strained film's.", "bare_work_function_eV": 4.58}, "fit": "4 cells of YSi₂(10-10) on 1 of Cu₂ZnSnSe₄(100), with [1-213] along [010], in 64.3 Å² and 112 atoms; the film is strained by +0.9% and −1.4% in the plane and +0.9% along its normal", "values": {"electron_barrier_eV": 0.14, "hole_barrier_eV": 0.62, "work_of_separation_J_per_m2": 1.19, "shortest_distance_across_A": 2.24, "interface_dipole_eV": -0.13}, "standard_errors": {"electron_barrier_eV": 0.2, "hole_barrier_eV": 0.2, "interface_dipole_eV": 0.2}, "definitions": {"electron_barrier_eV": "The substrate's conduction edge less the Fermi level.", "hole_barrier_eV": "The Fermi level less the substrate's valence edge.", "work_of_separation_J_per_m2": "The energy to part the interface into two relaxed slabs, with the film still strained.", "shortest_distance_across_A": "The shortest distance between an atom of the substrate and one of the film.", "interface_dipole_eV": "How far joining raises the film's levels against the substrate's, from where a common vacuum level puts them.", "standard_errors": "Rough allowances for tied endings, a field in a slab, charge in r²SCAN's bands or a semimetal's gap on the k-mesh. They aren't statistical, and leave out the method's own error."}, "search": ["the learned potential PET-MAD, with D3's dispersion, relaxed 32 placings of 2 pairs of endings, and has a work of separation of 1.22 J/m² for this one", "Cu₂ZnSnSe₄ ends, before relaxing and in one cell of its face, in Se₂, Cu₂ZnSn at 1.5 Å, Se₄ at 2.9 Å (the cut goes through a plane of Se₄, and leaves it partly filled, with Se₂)", "YSi₂ ends, before relaxing and in one cell of its face, in Si, Y at 1.2 Å, Si at 2.3 Å"], "other_endings": ["in the same DFT with Cu₂ZnSnSe₄ ending in another arrangement of the same planes, which ranks 0.16 J/m² behind: electron barrier −0.10 eV, hole barrier 0.86 eV, dipole −0.56 eV and work of separation 1.00 J/m², with a bare ionisation energy of 6.00 eV for Cu₂ZnSnSe₄ and Si–Cu nearest across (its joined cell's furthest atom, of Si, moved 1.85 Å; less sure, for charge in r²SCAN's own bands, a negative barrier, a rearranged joined cell and the start of a reaction or of mixing)"], "bonding": "shortest distance across 2.24 Å (Si–Cu, the film's atom first); contacts within 1.17 times their covalent radii and 0.7 Å of both atoms' shortest: Si–Cu 4.7 per nm² at 2.24–2.45 Å, Si–Se 4.7 per nm² at 2.31–2.50 Å, Si–Sn 3.1 per nm² at 2.72–2.86 Å, Y–Se 3.1 per nm² at 2.88–2.89 Å, Y–Sn 1.6 per nm² at 3.40 Å", "structure": {"cell_A": [[5.678, 0.0, 0.0], [0.0, 11.33, 0.0], [0.0, 0.0, 50.4]], "symbols": "Se Se Cu Cu Zn Sn Se Se Se Se Cu Cu Zn Sn Se Se Se Se Cu Cu Zn Sn Se Se Se Se Cu Cu Zn Sn Se Se Se Se Cu Cu Zn Sn Se Se Se Se Cu Cu Zn Sn Se Se Se Se Cu Cu Zn Sn Se Se Se Se Cu Cu Zn Sn Se Se Si Y Si Si Y Si Si Y Si Si Y Si Si Y Si Si Y Si Si Y Si Si Y Si Si Y Si Si Y Si Si Y Si Si Y Si Si Y Si Si Y Si Si Y Si Si Y Si", "substrate_atoms": 64, "positions_from_the_learned_potential_A": [[4.84, 0.91, 7.12], [0.96, 10.59, 6.99], [2.75, 5.53, 9.36], [0.47, 9.15, 8.72], [2.81, 0.1, 8.5], [0.59, 3.03, 8.2], [1.23, 7.16, 9.78], [4.25, 9.96, 9.87], [4.37, 4.07, 9.89], [1.51, 1.42, 10.07], [5.67, 11.32, 11.28], [2.87, 2.86, 11.36], [5.6, 5.61, 11.31], [2.83, 8.49, 11.37], [4.21, 1.36, 12.66], [1.52, 4.31, 12.71], [1.32, 9.97, 12.81], [4.31, 7.02, 12.86], [2.84, 5.67, 14.18], [0.0, 8.5, 14.18], [2.84, 11.33, 14.18], [0.0, 2.83, 14.18], [1.37, 7.02, 15.5], [4.36, 9.97, 15.55], [4.16, 4.31, 15.65], [1.47, 1.36, 15.7], [0.0, 0.0, 17.02], [2.84, 2.83, 17.02], [0.0, 5.67, 17.02], [2.84, 8.5, 17.02], [4.21, 1.36, 18.34], [1.52, 4.31, 18.39], [1.32, 9.97, 18.49], [4.31, 7.02, 18.54], [2.84, 5.67, 19.86], [0.0, 8.5, 19.86], [2.84, 0.0, 19.86], [0.0, 2.83, 19.86], [1.37, 7.02, 21.18], [4.36, 9.97, 21.23], [4.16, 4.31, 21.33], [1.47, 1.36, 21.38], [0.0, 0.0, 22.7], [2.84, 2.83, 22.7], [0.0, 5.67, 22.7], [2.84, 8.5, 22.7], [4.21, 1.36, 24.02], [1.52, 4.31, 24.06], [1.33, 9.97, 24.18], [4.32, 7.04, 24.24], [2.71, 5.76, 25.56], [0.05, 8.45, 25.62], [2.94, 11.23, 25.55], [0.05, 2.77, 25.48], [1.62, 7.3, 27.01], [4.34, 9.92, 27.0], [4.16, 4.24, 26.91], [1.57, 1.4, 27.06], [5.55, 0.2, 28.34], [3.61, 2.27, 28.15], [0.32, 5.54, 27.72], [2.1, 9.87, 28.72], [1.28, 4.02, 29.51], [4.49, 6.98, 29.53], [4.19, 9.32, 43.41], [1.36, 9.32, 42.32], [1.37, 6.49, 41.14], [2.78, 7.91, 39.91], [5.61, 7.91, 38.71], [2.77, 7.91, 37.6], [4.19, 9.33, 36.4], [1.4, 9.37, 35.28], [1.28, 6.47, 34.1], [2.81, 7.86, 32.97], [5.6, 7.97, 31.93], [2.54, 7.88, 30.64], [4.19, 3.65, 43.41], [1.36, 3.65, 42.32], [1.37, 0.82, 41.14], [2.78, 2.25, 39.91], [5.61, 2.25, 38.71], [2.77, 2.25, 37.6], [4.19, 3.66, 36.4], [1.3, 3.66, 35.32], [1.71, 1.14, 33.91], [2.83, 2.11, 31.7], [5.66, 2.22, 31.71], [3.75, 0.78, 29.83], [1.35, 6.49, 43.41], [4.2, 6.49, 42.32], [4.2, 3.65, 41.14], [5.62, 5.08, 39.91], [2.77, 5.08, 38.71], [5.61, 5.08, 37.6], [1.36, 6.49, 36.4], [4.16, 6.46, 35.32], [3.82, 3.27, 33.82], [5.45, 4.98, 33.0], [2.58, 5.06, 31.83], [5.24, 5.03, 30.68], [1.35, 0.82, 43.41], [4.2, 0.82, 42.32], [4.2, 9.32, 41.14], [5.62, 10.74, 39.91], [2.77, 10.74, 38.71], [5.61, 10.74, 37.6], [1.36, 0.83, 36.4], [4.25, 0.82, 35.35], [4.27, 9.34, 34.12], [0.04, 10.88, 33.02], [2.79, 10.59, 31.98], [5.57, 10.68, 30.65]], "relaxed_positions_A": [[4.84, 0.91, 7.12], [0.96, 10.59, 6.99], [2.75, 5.53, 9.36], [0.47, 9.15, 8.72], [2.81, 0.1, 8.5], [0.59, 3.03, 8.2], [1.23, 7.16, 9.78], [4.25, 9.96, 9.87], [4.37, 4.07, 9.89], [1.51, 1.42, 10.07], [5.67, 11.32, 11.28], [2.87, 2.86, 11.36], [5.6, 5.61, 11.31], [2.83, 8.49, 11.37], [4.21, 1.36, 12.66], [1.52, 4.31, 12.71], [1.32, 9.97, 12.81], [4.31, 7.02, 12.86], [2.84, 5.67, 14.18], [0.0, 8.5, 14.18], [2.84, 11.33, 14.18], [0.0, 2.83, 14.18], [1.37, 7.02, 15.5], [4.36, 9.97, 15.55], [4.16, 4.31, 15.65], [1.47, 1.36, 15.7], [0.0, 0.0, 17.02], [2.84, 2.83, 17.02], [0.0, 5.67, 17.02], [2.84, 8.5, 17.02], [4.21, 1.36, 18.34], [1.52, 4.31, 18.39], [1.32, 9.97, 18.49], [4.31, 7.02, 18.54], [2.84, 5.67, 19.86], [0.0, 8.5, 19.86], [2.84, 0.0, 19.86], [0.0, 2.83, 19.86], [1.37, 7.02, 21.18], [4.36, 9.97, 21.23], [4.16, 4.31, 21.33], [1.47, 1.36, 21.38], [0.0, 0.0, 22.7], [2.84, 2.83, 22.7], [0.0, 5.67, 22.7], [2.84, 8.5, 22.7], [4.21, 1.36, 24.02], [1.52, 4.31, 24.06], [1.31, 9.96, 24.19], [4.32, 7.02, 24.23], [2.76, 5.73, 25.56], [0.08, 8.38, 25.6], [2.94, 11.23, 25.54], [0.06, 2.76, 25.48], [1.65, 7.26, 26.99], [4.34, 9.84, 26.93], [4.19, 4.23, 26.93], [1.61, 1.4, 27.05], [5.66, 0.04, 28.24], [3.64, 2.3, 28.21], [0.4, 5.48, 27.73], [2.2, 9.88, 28.75], [1.29, 3.96, 29.61], [4.49, 6.89, 29.52], [4.09, 9.38, 43.44], [1.26, 9.38, 42.35], [1.27, 6.54, 41.16], [2.68, 7.97, 39.94], [5.51, 7.97, 38.74], [2.67, 7.97, 37.63], [4.1, 9.38, 36.43], [1.29, 9.43, 35.32], [1.25, 6.57, 34.13], [2.74, 7.97, 32.98], [5.53, 7.99, 31.97], [2.52, 7.95, 30.64], [4.09, 3.71, 43.44], [1.26, 3.71, 42.35], [1.27, 0.88, 41.16], [2.68, 2.3, 39.94], [5.51, 2.3, 38.74], [2.67, 2.3, 37.63], [4.1, 3.72, 36.43], [1.24, 3.73, 35.31], [1.34, 1.0, 34.1], [2.67, 2.28, 32.6], [5.48, 2.24, 31.76], [3.86, 0.66, 29.71], [1.25, 6.54, 43.44], [4.1, 6.54, 42.35], [4.11, 3.71, 41.16], [5.52, 5.14, 39.94], [2.67, 5.14, 38.74], [5.51, 5.14, 37.63], [1.26, 6.55, 36.43], [4.1, 6.53, 35.34], [4.0, 3.63, 34.07], [5.48, 5.12, 33.0], [2.58, 5.15, 31.89], [5.22, 5.0, 30.7], [1.25, 0.88, 43.44], [4.1, 0.88, 42.35], [4.11, 9.38, 41.16], [5.52, 10.8, 39.94], [2.67, 10.8, 38.74], [5.51, 10.8, 37.63], [1.26, 0.89, 36.43], [4.12, 0.91, 35.28], [4.18, 9.42, 34.15], [-0.08, 10.86, 32.95], [2.76, 10.73, 31.99], [5.64, 10.69, 30.59]], "largest_force_eV_per_A": 0.048}, "notes_on_the_results": {"known_limit": "Against measurements of liquid metals on crystals with a gap, this method's works of separation did worse than predicting no change. They are those of ideal, clean faces, and can be many times the measured ones, above all on diamond, SiC and nitrides. Our DFT code often warns that a k-mesh, which is shifted off Γ, lacks the crystal's symmetry. For 107 bulk crystals with that warning, the HSE06 gaps were within 0.1 eV of VASP's. Its effect on the slabs is untested. ", "warnings": ["Cu₂ZnSnSe₄'s bare levels, and so the dipole, are those of its partly filled plane, and may be far from a real surface's. So may the line-up, where the crystals hardly bond.", "r²SCAN all but closes Cu₂ZnSnSe₄'s gap, so its edges are less sure.", "The Fermi level has reached r²SCAN's own conduction band, whose carriers hold it back, so the barriers are less sure. The edges are read just behind the relaxed atoms.", "The joined cell has rearranged, moving an atom of Sn in Cu₂ZnSnSe₄ by 1.6 Å and an atom of Si in YSi₂ by 2.2 Å, and another search could end elsewhere.", "The crystals have begun to react or mix, and the values include that. These atoms have lost at least half of their shortest bonds to their own crystal, and are bonded to the other: 1 Se of Cu₂ZnSnSe₄ (from Cu to Si) and 1 Se of Cu₂ZnSnSe₄ (from Sn to Si)."]}, "run_times": ["structure search with the learned potential PET-MAD and D3 (112 atoms): 291 s on 16 vCPUs (AMD EPYC).", "r²SCAN+rVV10 potentials and edges of a bulk crystal in our DFT code (8 atoms): 9 s on 16 vCPUs (AMD EPYC).", "HSE06 band edges of a bulk crystal in our DFT code (8 atoms): 23 s on 16 vCPUs (Intel Xeon).", "r²SCAN+rVV10 relaxation of a slab in our DFT code, 5 runs (48 to 112 atoms): 105 to 988 s each on 16 vCPUs (AMD EPYC, Intel Xeon).", "r²SCAN+rVV10 single point of a slab in our DFT code, 5 runs (48 to 112 atoms): 90 to 896 s each on 16 vCPUs (AMD EPYC, Intel Xeon)."]}